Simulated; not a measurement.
{"property": "how strain changes a point defect's energies", "host": "wurtzite AlN", "formula": "AlN", "defect": "Cl on a site of N", "symbol": "Cl_N", "method": "Plane-wave PAW DFT, in a supercell of 300 sites with one k-point at Γ, Gaussian smearing of 0.01 eV and no symmetry, at 0 K and without vibrations, dispersion or spin–orbit coupling. Each charge starts from its own lowest site, structure and spin, which a search of many sites, rebonded shapes and random moves had found in r²SCAN and HSE06, without strain. HSE06 relaxed the atoms to 0.005 eV/Å without strain, and to 0.01 at each strain of the series. DD-r²SCAN and r²SCAN each moved the atoms again, without strain. Each method has its own lattice and elastic constants, and its cutoff's middle is 510 eV in HSE06, 570 eV in DD-r²SCAN and 570 eV in r²SCAN. DD-r²SCAN is a dielectric-dependent global hybrid on r²SCAN, whose 23.6% of exact exchange is the inverse of r²SCAN's optical permittivity. G₀W₀ gives only the slope of the host's gap, on r²SCAN's orbitals and lattice and among 6×6×2 k-points, and warned that its gap or screening isn't converged. Each relaxed cell was searched for lower electronic states, with an open shell's net spin held. A strained one starts from the unstrained structure and magnetic order, so another form may come lower under strain. Dipoles come from the stress less the perfect supercell's, averaged over the defect's own symmetry. Charged formation energies have Kumagai and Oba's correction, with r²SCAN's static permittivity and its slope in the strain. Their dipoles take the band edge's own slope, in place of the program's estimated offset.", "known_error": "Against measurements, and as a share of their mean size, HSE06 missed the volumes of 12 dopants in Si, Ge, GaAs and diamond by 20% on average, the pressure shifts of 16 levels in Si, Ge, GaAs and InP by 19%, and the traceless dipoles of 6 defects in Si and diamond by 26%, with every clear sign right. Most of those levels' shifts are largely the band's own. No other host was checked, and so no oxide or nitride.", "definitions": "Strain and stress are positive in tension. The conventional cell's a lies along x and its b in the plane of x and y, and tensors are listed as xx, yy, zz, yz, xz and xy. The elastic dipole is minus the formation energy's slope in the strain, with the atoms' chemical potentials fixed. The relaxation volume is that energy's slope in the pressure, where 1 Å³ is 6.24 meV/GPa. It's the crystal's change of volume at a fixed number of sites. An atom's listed neighbours are only its nearest, and may leave out bonds that are over about a tenth longer. A charged defect's values depend on where its electrons go, and have the Fermi level tied to the valence band's top unless they name the conduction band. Where a strain splits either edge, dipoles and slopes take its mean, while the series takes the highest valence state and the lowest conduction one. Under biaxial strain the crystal is a film on the named plane with a free face, and under uniaxial stress a bar along the named direction with free sides, both by linear elasticity. Slopes are for the printed orientation under each equivalent plane or direction. The series takes at each sign the one that lowers the energy most, as if the defect could turn. Each charge is oriented and turned by itself, so the difference of two charges' printed slopes needn't be a level's. The values hold only for the printed form and its copies under the host's symmetry. Any form on an unlike site or along an unlike bond (basal instead of along c, or the reverse) wasn't strained, though it can lie close in energy and have slopes of the other sign.", "notes": ["By the search it can also take the charge -1, at which it wasn't strained."], "host_crystal": {"space_group": "P6_3mc", "a_b_c_Å": {"HSE06": [3.105, 3.105, 4.968], "DD-r²SCAN": [3.094, 3.094, 4.951], "r²SCAN": [3.107, 3.107, 4.979]}, "volume_per_atom_Å3": {"HSE06": 10.37, "DD-r²SCAN": 10.26, "r²SCAN": 10.41}, "bulk_modulus_GPa": {"HSE06": 212, "DD-r²SCAN": 220, "r²SCAN": 210}, "elastic_constants_in_HSE06_GPa": {"C11": 406, "C12": 140, "C13": 110, "C33": 381, "C44": 123, "C66": 133}, "band_gap_eV": {"HSE06": 5.62, "DD-r²SCAN": 6.79, "r²SCAN": 4.91}, "gap_under_pressure_meV_per_GPa": {"HSE06": 43.7, "DD-r²SCAN": 43.8, "r²SCAN": 42.1, "G₀W₀": 47.5}, "dipole_to_add_per_unit_charge_for_the_conduction_band_in_HSE06_eV": [12.2, 12.2, 4.4, 0.0, 0.0, 0.0]}, "states": [{"charge": 2, "net_spin_μB": 0, "structure_in_HSE06": {"point_group_within_0.1_Å": "3m", "in_words": "One Cl has 3 Al at 2.29 Å and 1 Al at 2.48 Å, and lies on a site of N, which in the perfect crystal has 4 neighbours at a mean 1.89 Å. The host's other largest moves are Al by 0.67 Å, Al by 0.37 Å, Al by 0.37 Å and Al by 0.37 Å.", "nearest_atoms_Å": ["Cl 0.00 0.00 0.00", "Al 1.85 1.07 0.81", "Al -1.85 1.07 0.81", "Al 0.00 -2.14 0.81", "Al 0.00 0.00 -2.48"]}, "Bader_charges_and_volumes_in_HSE06": "Cl -0.98 e and 20.8 Å³; the perfect host's Al +2.48 e and 3.7 Å³; the perfect host's N -2.48 e and 17.0 Å³", "elastic_dipole_eV": {"HSE06": [10.2, 10.2, 24.7, 0.0, 0.0, 0.0], "DD-r²SCAN": [10.5, 10.5, 25.1, 0.0, 0.0, 0.0], "r²SCAN": [10.5, 10.5, 25.1, 0.0, 0.0, 0.0]}, "relaxation_volume_Å3": {"HSE06": 11.8, "DD-r²SCAN": 11.7, "r²SCAN": 12.2}, "relaxation_volume_with_the_Fermi_level_at_the_conduction_band_Å3": {"HSE06": 25.8, "DD-r²SCAN": 25.7, "r²SCAN": 25.7}, "slopes_of_the_formation_energy": {"meV_per_%_of_biaxial_strain": {"(0 0 1)": {"HSE06": -61, "DD-r²SCAN": -68, "r²SCAN": -71}}, "meV_per_%_of_strain_under_uniaxial_stress": {"[1 0 0], [1 1 0], [0 1 0]": {"HSE06": -22, "DD-r²SCAN": -24, "r²SCAN": -25}}}}, {"charge": 1, "net_spin_μB": 1, "structure_in_HSE06": {"point_group_within_0.04_Å": "m", "in_words": "One Cl has 2 Al at 2.27 Å and 2 Al at 2.43 to 2.46 Å, and lies on a site of N, which in the perfect crystal has 4 neighbours at a mean 1.89 Å. The host's other largest moves are Al by 0.61 Å, Al by 0.59 Å, Al by 0.34 Å and Al by 0.34 Å. The largest moments, in μB, are 0.25 on Al.", "nearest_atoms_Å": ["Cl 0.00 0.00 0.00", "Al 1.88 -1.03 0.76", "Al 0.05 2.14 0.76", "Al 0.04 0.03 -2.43", "Al -2.00 -1.16 0.84"]}, "Bader_charges_and_volumes_in_HSE06": "Cl -0.98 e and 20.9 Å³", "elastic_dipole_eV": {"HSE06": [15.4, 14.4, 24.3, -0.4, -0.7, 0.9], "DD-r²SCAN": [15.8, 14.7, 24.8, -0.5, -0.8, 1.0], "r²SCAN": [15.5, 14.5, 24.6, -0.4, -0.8, 0.9]}, "relaxation_volume_Å3": {"HSE06": 13.9, "DD-r²SCAN": 13.7, "r²SCAN": 14.2}, "relaxation_volume_with_the_Fermi_level_at_the_conduction_band_Å3": {"HSE06": 20.9, "DD-r²SCAN": 20.7, "r²SCAN": 21.0}, "slopes_of_the_formation_energy": {"meV_per_%_of_biaxial_strain": {"(0 0 1)": {"HSE06": -158, "DD-r²SCAN": -165, "r²SCAN": -164}}, "meV_per_%_of_strain_under_uniaxial_stress": {"[1 0 0], [1 1 0]": {"HSE06": -63, "DD-r²SCAN": -66, "r²SCAN": -65}, "[0 1 0]": {"HSE06": -43, "DD-r²SCAN": -44, "r²SCAN": -45}}}}, {"charge": 0, "net_spin_μB": 0, "structure_in_HSE06": {"point_group_within_0.1_Å": "3m", "in_words": "One Cl has 1 Al at 2.12 Å and 3 Al at 2.35 to 2.36 Å, and lies 0.72 Å from a site of N, which in the perfect crystal has 4 neighbours at a mean 1.89 Å. One Al lies between the sites, with 3 N at 1.89 Å, 1 N at 2.06 Å, 1 Cl at 2.12 Å and 3 Al at 2.58 Å. A site of Al, which in the perfect crystal has 4 neighbours at a mean 1.89 Å, is empty, with 1 Cl at 1.18 Å and 3 N at 2.04 Å from its middle.", "nearest_atoms_Å": ["Al 0.00 0.00 -1.02", "Cl 0.00 0.00 1.10", "N 0.00 -1.88 -0.87", "N 1.63 0.94 -0.87", "N -1.63 0.94 -0.87", "N 0.00 0.00 -3.07", "Al 0.00 -1.81 2.60", "Al 1.57 0.91 2.60", "Al -1.57 0.91 2.60", "Al 0.00 -1.93 -2.73", "Al 1.67 0.97 -2.73", "Al -1.68 0.97 -2.73"]}, "Bader_charges_and_volumes_in_HSE06": "Cl -1.16 e and 19.2 Å³; Al +2.49 e and 3.4 Å³", "elastic_dipole_eV": {"HSE06": [12.0, 12.0, 24.9, 0.0, 0.0, 0.0], "DD-r²SCAN": [12.4, 12.4, 25.4, 0.0, 0.0, 0.0], "r²SCAN": [12.2, 12.2, 24.8, 0.0, 0.0, 0.0]}, "relaxation_volume_Å3": {"HSE06": 12.7, "DD-r²SCAN": 12.6, "r²SCAN": 12.9}, "slopes_of_the_formation_energy": {"meV_per_%_of_biaxial_strain": {"(0 0 1)": {"HSE06": -97, "DD-r²SCAN": -105, "r²SCAN": -108}}, "meV_per_%_of_strain_under_uniaxial_stress": {"[1 0 0], [1 1 0], [0 1 0]": {"HSE06": -34, "DD-r²SCAN": -37, "r²SCAN": -39}}}}], "levels": [{"transition": "(+2/+1)", "above_the_valence_band_eV": {"HSE06": 4.69, "DD-r²SCAN": 5.22, "r²SCAN": 4.04}, "growth_of_its_distance_from_the_valence_band_meV_per_GPa": {"HSE06": 13, "DD-r²SCAN": 13, "r²SCAN": 13}, "growth_of_its_distance_from_the_conduction_band_meV_per_GPa": {"HSE06": 30, "DD-r²SCAN": 31, "r²SCAN": 30}}, {"transition": "(+1/0)", "above_the_valence_band_eV": {"HSE06": 5.09, "DD-r²SCAN": 5.85, "r²SCAN": 4.65}, "growth_of_its_distance_from_the_valence_band_meV_per_GPa": {"HSE06": -8, "DD-r²SCAN": -7, "r²SCAN": -8}, "growth_of_its_distance_from_the_conduction_band_meV_per_GPa": {"HSE06": 51, "DD-r²SCAN": 51, "r²SCAN": 50}}], "agreement_of_the_methods": "Each of the defect's volumes and slopes has 3 methods. Of the 16 that aren't close to zero, they agree on every sign, and their range is a median 5% of the largest size. They agree on the order of the charges' volumes.", "series_in_HSE06": {"hydrostatic_pressure": {"volume_change_%": [-1.5, 0.0, 1.5], "pressure_GPa": [3.27, 0.0, -3.08], "band_gap_eV": [5.761, 5.623, 5.485], "charge_+2": {"change_in_formation_energy_meV": [236, 0, -231], "the_same_at_the_conduction_band_meV": [513, 0, -506], "mean_distance_from_Cl_to_its_4_nearest_Al_Å": [2.323, 2.336, 2.35]}, "charge_+1": {"change_in_formation_energy_meV": [278, 0, -274], "the_same_at_the_conduction_band_meV": [417, 0, -412], "mean_distance_from_Cl_to_its_4_nearest_Al_Å": [2.346, 2.36, 2.373]}, "charge_0": {"change_in_formation_energy_meV": [252, 0, -253], "mean_distance_from_Cl_to_its_4_nearest_Al_Å": [2.282, 2.296, 2.31]}, "(+2/+1)_above_the_valence_band_eV": [4.727, 4.685, 4.642], "(+1/0)_above_the_valence_band_eV": [5.067, 5.093, 5.114]}, "biaxial_strain_on_(0 0 1)": {"strain_%": [-2.0, -1.0, 0.0, 1.0, 2.0], "stress_GPa": [-10.51, -5.05, 0.0, 4.65, 8.92], "volume_change_per_unit_strain": 1.42, "band_gap_eV": [6.014, 5.84, 5.623, 5.405, 5.189], "rise_of_the_valence_top_beyond_its_mean_slope_meV": [28, -2, 0, -4, -15], "charge_+2": {"change_in_formation_energy_meV": [170, 54, 0, -70, -157], "the_same_at_the_conduction_band_meV": [952, 489, 0, -506, -1024], "mean_distance_from_Cl_to_its_4_nearest_Al_Å": [2.308, 2.322, 2.336, 2.35, 2.364]}, "charge_+1": {"change_in_formation_energy_meV": [322, 151, 0, -168, -352], "the_same_at_the_conduction_band_meV": [713, 368, 0, -386, -786], "mean_distance_from_Cl_to_its_4_nearest_Al_Å": [2.324, 2.341, 2.36, 2.378, 2.395]}, "charge_0": {"change_in_formation_energy_meV": [129, 81, 0, -112, -256], "mean_distance_from_Cl_to_its_4_nearest_Al_Å": [2.283, 2.289, 2.296, 2.305, 2.315]}, "(+2/+1)_above_the_valence_band_eV": [4.837, 4.782, 4.685, 4.588, 4.49], "(+1/0)_above_the_valence_band_eV": [4.9, 5.023, 5.093, 5.148, 5.189]}, "uniaxial_stress_along_[1 0 0]_unless_another_is_named": {"strain_%": [-1.0, 0.0, 1.0], "stress_GPa": [-3.53, 0.0, 3.35], "volume_change_per_unit_strain": 0.51, "band_gap_eV": [5.698, 5.623, 5.544], "charge_+2": {"change_in_formation_energy_meV": [20, 0, -25], "the_same_at_the_conduction_band_meV": [170, 0, -182], "mean_distance_from_Cl_to_its_4_nearest_Al_Å": [2.332, 2.336, 2.341]}, "charge_+1": {"direction": ["[0 1 0]", null, "[1 0 0]"], "change_in_formation_energy_meV": [40, 0, -66], "the_same_at_the_conduction_band_meV": [115, 0, -145], "mean_distance_from_Cl_to_its_4_nearest_Al_Å": [2.354, 2.36, 2.367]}, "charge_0": {"change_in_formation_energy_meV": [28, 0, -41], "mean_distance_from_Cl_to_its_4_nearest_Al_Å": [2.294, 2.296, 2.299]}, "(+2/+1)_above_the_valence_band_eV": [4.705, 4.685, 4.644], "(+1/0)_above_the_valence_band_eV": [5.081, 5.093, 5.118]}}, "run_times": ["HSE06 relaxation and search for lower states of the perfect supercell, in the DFT code (300 atoms): 30 s on one H100.", "HSE06 relaxation and search for lower states, in the DFT code, 3 runs (300 atoms): 28 to 32 s each on one H200.", "HSE06 relaxations and searches for lower states under strain of the perfect supercell, in the DFT code, 4 runs (300 atoms): 50 to 97 s each on one H200.", "HSE06 relaxations and searches for lower states under strain, in the DFT code, 3 runs (300 atoms): 170 to 223 s each on one H200.", "DD-r²SCAN relaxation and search for lower states of the perfect supercell, in the DFT code (300 atoms): 43 s on one H200.", "DD-r²SCAN relaxation and search for lower states, in the DFT code, 3 runs (300 atoms): 41 to 66 s each on one H200.", "r²SCAN relaxation and search for lower states of the perfect supercell, in the DFT code (300 atoms): 66 s on 16 vCPUs (AMD EPYC).", "r²SCAN relaxation and search for lower states, in the DFT code, 3 runs (300 atoms): 147 to 172 s each on 16 vCPUs (AMD EPYC)."]}